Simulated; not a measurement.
{"property": "local vibrational modes of a defect", "host": "hexagonal La₂O₃", "formula": "La2O3", "defect": "Si on a site of La paired with a vacancy of O", "symbol": "Si_La–v_O", "charge": "+3", "space_group_of_the_host": "P-3m1", "series": ["Local modes of Si on a site of La paired with another defect, in hexagonal La₂O₃", "Local modes of Si_La–v_O in hexagonal La₂O₃, by charge", "Local modes of Si_La–v_O(+3) across hosts"], "method": "Every value is calculated by DFT, and not measured, in the plane-wave PAW program VASP 6.6.1, and is in the meta-GGA r²SCAN unless it's under another method's name. The cell has 70 sites, on the lattice of r²SCAN in our DFT code, with one mean-value k-point, a cutoff of 500 eV and the PAW files La_GW, O_GW_new and Si. Its charge has a uniform background, and its forces no correction for that. Each run began with a rough one in PBEsol, from neutral atoms, whose mismatch in charge can set off a BRMIX warning there. The form and spin that it starts from were the lowest at this charge in HSE06, in a search of many sites, shapes and spins in our DFT code, on an earlier build, in which this charge is stable for some Fermi levels. That leaves out states whose carrier spreads into the host's bands. Such a search misses a lower form in about 4% of cases. r²SCAN relaxed that start, and moved the light atom (Si#1) by ±0.02 Å along three axes. The other force constants began as the perfect supercell's in r²SCAN, with guessed springs for new bonds. Those that a local mode needs were then calculated, by further moves along it, until at least 95% of it lay along calculated moves. That analysis is by our own code. To compare methods, the screened hybrid HSE06 and the GGAs PBEsol and RPBE were each set to relax the defect in that cell, and to move it there along the highest of those modes, up to three (only the highest of a degenerate set), allowing for a small change in their shape. All keep that one lattice. Each method's own would change its values. There is no dispersion term, spin–orbit coupling, temperature or zero-point expansion of the lattice.", "lab_check": "For modes of heavier atoms, r²SCAN passed a check against 45 measured lines in semiconductors, with none in an oxide. It found no mode for one. Its harmonic values of the rest were 2.0% off on average and 9% at worst, and its changes between defects in one host were 8% off, with the right sign in 269 of the 270 that were over 3%. HSE06 was about 2% off, and PBEsol and RPBE 3 to 4% too low. Over both H and heavier atoms, 45 isotope shifts were 4.6% off. Most of the measured lines were read in abstracts, reviews and tables, and no mode in a gap of the host's bands was among them.", "known_error": "In 95 defects in oxides, nitrides and other crystals with wide gaps, a cell of about twice this size changed local modes by 0.5% on average and 2.6% at most, but for one that relaxed otherwise. A 2×2×2 k-mesh changed those of about 120 defects by 0.2% on average and 3% at most. Harder PAW files at 950 eV changed 115 defects' modes by 0.5% on average and 7% at most. Moving every atom changed three defects' by at most 0.2%. A mode near a band's edge can count as local in one cell and not in another, and one can be missed if it's weakly localised, above all in a gap, or if it lies mostly on a displaced neighbour. Under 1,000 cm⁻¹ HSE06's values, which come from its forces, are now and then rough. ", "definitions": "A local mode here lies outside the perfect crystal's phonon bands (over 1% above their top, or in a gap and 2.5% clear of them), and has at least 30% of its kinetic energy on the light atoms and their neighbours. The defect's other atoms may have modes of their own, which are given apart, and only where they were calculated and lie over 2% above the bands. The point group is that of the atoms within about 3 Å of the defect, to 0.05 Å. Modes that it makes degenerate are given as one, at their mean, since the cell's shape and its k-points can split them, and can lower the point group too. Wavenumbers are harmonic unless they're called anharmonic, and are for each element's commonest isotope. Whether a mode shows in infrared absorption or Raman scattering isn't calculated. A light atom's force constants and own wavenumbers are with every other atom held, along its three principal axes, and aren't lines of a spectrum. Its quartiles are those of the wavenumbers among which its kinetic energy along that axis is shared once all atoms move. Inside the host's bands these are rough, since they rest mostly on the perfect crystal's force constants, and are no sharp lines. A small v is a vacancy.", "structure_in_r²SCAN": {"shape": "One O lies between the sites, with 4 La at 2.33 to 2.55 Å and 1 O at 2.90 Å. One O lies between the sites, with 1 Si at 1.66 Å, 3 La at 2.56 to 2.90 Å and 5 O at 2.69 to 3.27 Å. One Si lies 0.51 Å from a 7-fold site of La, with 4 O at 1.66 to 1.68 Å. A 4-fold site of O is empty, 5.45 Å from the O, 1.03 Å from the O and 2.22 Å from the Si. A 6-fold site of O is empty, 2.35 Å from the O, 2.32 Å from the O and 2.92 Å from the Si. A 4-fold site of O is empty, 1.05 Å from the O, 5.42 Å from the O and 5.65 Å from the Si. Of the host's other atoms, these have drawn together: La–O from 3.68 to 3.01 Å.", "point_group": "C1", "atoms_Å": {"Si#1": "0.000 0.000 0.000", "O#2": "0.057 -1.543 0.600", "O#3": "-1.427 0.823 0.214", "O#4": "1.390 0.819 0.410", "O#5": "0.015 -0.104 -1.677", "O#6": "3.627 -0.049 3.144"}, "largest_force_left_eV/Å": 0.009}, "electrons_in_r²SCAN": {"net_spin_μB": 0, "least_gap_within_one_spin_at_the_k_point_eV": 4.11, "energies_of_other_net_spins_above_it_unrelaxed_eV": {"2 μB": 4.16}}, "top_of_the_host's_phonon_bands_in_r²SCAN": "552 cm⁻¹, from the force constants of a perfect cell of 120 sites. Those lack the long-range field of the longest longitudinal optical waves, which may lie higher, or in a gap. Without that field a gap among the optical bands can also close, and a mode in it then isn't listed.", "local_modes": [{"r²SCAN_wavenumber_cm⁻¹": 845, "degeneracy": 1, "lies": "53% above the host's phonon bands", "shares_of_its_kinetic_energy": {"Si#1": 0.47, "O#3": 0.27, "O#2": 0.2, "O#5": 0.03}, "moves_for_a_longest_of_1": {"Si#1": "0.64 -0.70 0.31", "O#2": "-0.06 0.80 -0.32", "O#3": "-0.84 0.51 0.17", "O#4": "-0.23 -0.07 -0.07", "O#5": "0.00 0.00 -0.30"}, "changes_of_bonds_with_those_moves": {"Si#1–O#2": -1.65, "Si#1–O#3": 1.85, "Si#1–O#4": -0.51, "Si#1–O#5": 0.56}, "direction_of_Si#1's_move": "72° from the c axis", "isotopes_in_r²SCAN": [{"change": "³⁰Si in place of ²⁸Si at Si#1", "wavenumber_cm⁻¹": 831, "shift_cm⁻¹": -13.3}], "by_method_cm⁻¹": {"r²SCAN": 845, "HSE06": 853, "PBEsol": 818, "RPBE": 821}, "methods'_range_as_%_of_their_mean": 4.3}, {"r²SCAN_wavenumber_cm⁻¹": 822, "degeneracy": 1, "lies": "49% above the host's phonon bands", "shares_of_its_kinetic_energy": {"Si#1": 0.47, "O#4": 0.25, "O#2": 0.19, "O#3": 0.07}, "moves_for_a_longest_of_1": {"Si#1": "-0.75 -0.66 0.06", "O#2": "0.03 0.79 -0.31", "O#3": "0.45 -0.17 -0.10", "O#4": "0.79 0.50 0.23", "O#5": "0.03 0.06 0.08"}, "changes_of_bonds_with_those_moves": {"Si#1–O#2": -1.46, "Si#1–O#3": -0.81, "Si#1–O#4": 1.9}, "direction_of_Si#1's_move": "87° from the c axis", "isotopes_in_r²SCAN": [{"change": "³⁰Si in place of ²⁸Si at Si#1", "wavenumber_cm⁻¹": 809, "shift_cm⁻¹": -12.7}], "by_method_cm⁻¹": {"r²SCAN": 822, "HSE06": 833, "PBEsol": 794, "RPBE": 796}, "methods'_range_as_%_of_their_mean": 4.7}, {"r²SCAN_wavenumber_cm⁻¹": 783, "degeneracy": 1, "lies": "42% above the host's phonon bands", "motion": "It mainly stretches O#5–Si#1.", "shares_of_its_kinetic_energy": {"O#5": 0.59, "Si#1": 0.15, "O#4": 0.12, "O#2": 0.1, "O#3": 0.03}, "moves_for_a_longest_of_1": {"Si#1": "-0.14 0.08 0.35", "O#2": "0.03 -0.40 0.14", "O#3": "-0.20 0.12 0.05", "O#4": "0.38 0.21 0.10", "O#5": "0.07 -0.12 -0.99"}, "changes_of_bonds_with_those_moves": {"Si#1–O#2": 0.37, "Si#1–O#4": 0.44, "Si#1–O#5": 1.35}, "isotopes_in_r²SCAN": [{"change": "³⁰Si in place of ²⁸Si at Si#1", "wavenumber_cm⁻¹": 780, "shift_cm⁻¹": -2.8}, {"change": "¹⁸O in place of ¹⁶O at O#5", "wavenumber_cm⁻¹": 752, "shift_cm⁻¹": -30.6}], "by_method_cm⁻¹": {"r²SCAN": 783, "HSE06": 793, "PBEsol": 757, "RPBE": 758}, "methods'_range_as_%_of_their_mean": 4.7}, {"r²SCAN_wavenumber_cm⁻¹": 766, "degeneracy": 1, "lies": "39% above the host's phonon bands", "shares_of_its_kinetic_energy": {"Si#1": 0.29, "O#3": 0.28, "O#4": 0.23, "O#2": 0.13, "O#5": 0.05}, "moves_for_a_longest_of_1": {"Si#1": "0.05 -0.23 -0.73", "O#2": "0.02 -0.60 0.31", "O#3": "-0.83 0.50 0.24", "O#4": "0.73 0.47 0.30", "O#5": "0.00 0.06 0.41"}, "changes_of_bonds_with_those_moves": {"Si#1–O#2": 0.72, "Si#1–O#3": 1.24, "Si#1–O#4": 1.17, "Si#1–O#5": -1.16}, "direction_of_Si#1's_move": "18° from the c axis", "isotopes_in_r²SCAN": [{"change": "³⁰Si in place of ²⁸Si at Si#1", "wavenumber_cm⁻¹": 758, "shift_cm⁻¹": -8.5}]}], "light_atoms_in_r²SCAN": [{"atom": "Si#1", "neighbours_Å": {"O#2": 1.657, "O#3": 1.661, "O#4": 1.665, "O#5": 1.681}, "principal_axes": [{"axis": "-0.66 0.65 -0.36", "force_constant_eV/Å²": 41.8, "own_wavenumber_cm⁻¹": 637, "quartiles_cm⁻¹": [290, 530, 840]}, {"axis": "0.72 0.68 -0.09", "force_constant_eV/Å²": 39.2, "own_wavenumber_cm⁻¹": 617, "quartiles_cm⁻¹": [240, 530, 820]}, {"axis": "-0.19 0.32 0.93", "force_constant_eV/Å²": 33.7, "own_wavenumber_cm⁻¹": 573, "quartiles_cm⁻¹": [240, 490, 770]}]}], "bonds_by_method_Å": {"mean from Si#1 to O#2, O#3, O#4 and O#5": {"r²SCAN": 1.666, "HSE06": 1.663, "PBEsol": 1.679, "RPBE": 1.679}}, "host_crystal": {"primitive_cell_Å": ["3.9352 0.0000 0.0000", "-1.9676 3.4080 0.0000", "0.0000 0.0000 6.1270"], "supercell_matrices": {"70 sites": [[2, -1, 0], [-1, -3, -1], [1, 3, -1]]}}, "run_times": ["r²SCAN relaxation, force constants and local modes, in VASP, in the small cell (69 atoms): 11,236 s on 16 vCPUs (AMD EPYC).", "HSE06 relaxation and displacements, in VASP, in the small cell (69 atoms): 10,160 s on 32 vCPUs (AMD EPYC).", "PBEsol relaxation and displacements, in VASP, in the small cell (69 atoms): 3,910 s on 16 vCPUs (AMD EPYC).", "RPBE relaxation and displacements, in VASP, in the small cell (69 atoms): 4,805 s on 16 vCPUs (Intel Xeon).", "r²SCAN single point at another spin, in VASP, in the small cell (69 atoms): 453 s on 16 vCPUs (Intel Xeon)."]}